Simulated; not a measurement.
{"series": "Wet etching by H₂PO₄⁻, with 3 further water molecules: Si(OH)₃ bound to N", "what_changes": "the group that leaves", "about": "These values are gathered from the members' own records, and the series may have further members that aren't given here. A pair of members is compared in the methods that have both. The methods disagree on it if two put it in opposite orders, each by more than any stated margin, and it's otherwise too close to tell if one is within that margin. Signs are counted likewise. A percentage is null where the mean size is within the margin. Agreement between methods doesn't show that they're right.", "quantities": [{"quantity": "the free-energy barrier at 25 °C, in kJ/mol, as the largest rise from the separate reactants, their complex or an intermediate", "methods_and_checks": ["Each cluster is a free molecule, whose name gives the bond that breaks after a dash, or as atoms 1 and 2 of its SMILES, and one step's rate isn't a film's etch rate. The functionals' values are def2-TZVPD single points by PySCF 2.15.1, in SMD water unless another continuum is named, on B3LYP-D4's structures, which a learned potential proposed, and with B3LYP-D4's vibrations. Any CCSD(T) is Psi4 1.11's DLPNO, with MP2's correction to the basis limit and ωB97M-V's solvation. The separate reactants are the cluster alone, and the etchant with its waters, each at 1 mol/L but for water, which is pure. Every method's barrier is along the path whose top is the lowest found by ωB97M-V, though it may start from a minimum beside that path, and every method's highest free energy is on that same path, which needn't be the lowest by the other methods. These calculations missed their check against measurements. ωB97M-V's barriers are 13 kJ/mol (17%) off on average for molecules in water, and order 49 of 53 clearly different pairs rightly, but its differences are about as far off as the measured ones are large. Against films' etch rates it's 27 kJ/mol (30%) off for Si, Ge and their compounds, and 44 (54%) too low for metals' oxides. It orders only 24 of 35 clear pairs of films rightly, and wrongly makes nitride faster than silica in dilute HF, and Ge slower than Si in H₂O₂."], "members": [{"member": "Si(OH)₃–NH₂", "note": "Associative.", "ωB97M-V": 26.6, "PBE0-D3(BJ)": 28.8, "r²SCAN-D4": 27.9, "LC-ωPBE-D3(BJ)": 33.6, "ωB97M-V in C-PCM": 25.2}, {"member": "Si(OH)₃–NHSiH₃", "note": "Associative.", "ωB97M-V": 60.9, "PBE0-D3(BJ)": 60.3, "r²SCAN-D4": 57.0, "LC-ωPBE-D3(BJ)": 58.0, "ωB97M-V in C-PCM": 63.4}, {"member": "Si(OH)₃–N(SiH₃)₂", "note": "Associative.", "ωB97M-V": 67.2, "PBE0-D3(BJ)": 62.1, "r²SCAN-D4": 56.9, "LC-ωPBE-D3(BJ)": 60.0, "ωB97M-V in C-PCM": 63.3}, {"member": "Si(OH)₃–NHSi(OH)₃", "note": "Associative.", "ωB97M-V": 59.5, "PBE0-D3(BJ)": 60.9, "r²SCAN-D4": 56.5, "LC-ωPBE-D3(BJ)": 56.7, "ωB97M-V in C-PCM": 65.9}], "agreement": {"margin": 4.0, "all methods": {"on_each_member's_sign": {"agree": 4, "disagree": 0}, "on_each_pair's_order": {"agree": 3, "disagree": 0, "too_close_to_tell": 3}}, "PBE0-D3(BJ) against ωB97M-V": {"on_each_member's_sign": {"agree": 4, "disagree": 0}, "on_each_pair's_order": {"agree": 3, "disagree": 0, "too_close_to_tell": 3}, "mean_difference": -0.525, "mean_absolute_difference_as_percent_of_the_mean_size": 4.3, "mean_absolute_difference_in_changes_between_members_as_percent_of_their_mean_size": 19.4}, "r²SCAN-D4 against ωB97M-V": {"on_each_member's_sign": {"agree": 4, "disagree": 0}, "on_each_pair's_order": {"agree": 3, "disagree": 0, "too_close_to_tell": 3}, "mean_difference": -3.98, "mean_absolute_difference_as_percent_of_the_mean_size": 8.6, "mean_absolute_difference_in_changes_between_members_as_percent_of_their_mean_size": 29.0}, "LC-ωPBE-D3(BJ) against ωB97M-V": {"on_each_member's_sign": {"agree": 4, "disagree": 0}, "on_each_pair's_order": {"agree": 3, "disagree": 0, "too_close_to_tell": 3}, "mean_difference": -1.47, "mean_absolute_difference_as_percent_of_the_mean_size": 9.3, "mean_absolute_difference_in_changes_between_members_as_percent_of_their_mean_size": 34.7}, "ωB97M-V in C-PCM against ωB97M-V": {"on_each_member's_sign": {"agree": 4, "disagree": 0}, "on_each_pair's_order": {"agree": 3, "disagree": 0, "too_close_to_tell": 3}, "mean_difference": 0.9, "mean_absolute_difference_as_percent_of_the_mean_size": 6.6, "mean_absolute_difference_in_changes_between_members_as_percent_of_their_mean_size": 28.2}}}, {"quantity": "the path's highest free energy above the separate reactants at 25 °C, in kJ/mol", "methods_and_checks": ["Each cluster is a free molecule, whose name gives the bond that breaks after a dash, or as atoms 1 and 2 of its SMILES, and one step's rate isn't a film's etch rate. The functionals' values are def2-TZVPD single points by PySCF 2.15.1, in SMD water unless another continuum is named, on B3LYP-D4's structures, which a learned potential proposed, and with B3LYP-D4's vibrations. Any CCSD(T) is Psi4 1.11's DLPNO, with MP2's correction to the basis limit and ωB97M-V's solvation. The separate reactants are the cluster alone, and the etchant with its waters, each at 1 mol/L but for water, which is pure. Every method's barrier is along the path whose top is the lowest found by ωB97M-V, though it may start from a minimum beside that path, and every method's highest free energy is on that same path, which needn't be the lowest by the other methods. These calculations missed their check against measurements. ωB97M-V's barriers are 13 kJ/mol (17%) off on average for molecules in water, and order 49 of 53 clearly different pairs rightly, but its differences are about as far off as the measured ones are large. Against films' etch rates it's 27 kJ/mol (30%) off for Si, Ge and their compounds, and 44 (54%) too low for metals' oxides. It orders only 24 of 35 clear pairs of films rightly, and wrongly makes nitride faster than silica in dilute HF, and Ge slower than Si in H₂O₂."], "members": [{"member": "Si(OH)₃–NH₂", "ωB97M-V": 22.0, "PBE0-D3(BJ)": 18.2, "r²SCAN-D4": 8.1, "LC-ωPBE-D3(BJ)": 20.9, "ωB97M-V in C-PCM": 25.2}, {"member": "Si(OH)₃–NHSiH₃", "ωB97M-V": 60.9, "PBE0-D3(BJ)": 58.1, "r²SCAN-D4": 53.9, "LC-ωPBE-D3(BJ)": 58.0, "ωB97M-V in C-PCM": 59.7}, {"member": "Si(OH)₃–N(SiH₃)₂", "ωB97M-V": 67.2, "PBE0-D3(BJ)": 62.1, "r²SCAN-D4": 56.8, "LC-ωPBE-D3(BJ)": 60.0, "ωB97M-V in C-PCM": 63.3}, {"member": "Si(OH)₃–NHSi(OH)₃", "ωB97M-V": 47.9, "PBE0-D3(BJ)": 41.7, "r²SCAN-D4": 35.1, "LC-ωPBE-D3(BJ)": 44.4, "ωB97M-V in C-PCM": 44.6}], "agreement": {"margin": 4.0, "all methods": {"on_each_member's_sign": {"agree": 4, "disagree": 0}, "on_each_pair's_order": {"agree": 5, "disagree": 0, "too_close_to_tell": 1}}, "PBE0-D3(BJ) against ωB97M-V": {"on_each_member's_sign": {"agree": 4, "disagree": 0}, "on_each_pair's_order": {"agree": 5, "disagree": 0, "too_close_to_tell": 1}, "mean_difference": -4.47, "mean_absolute_difference_as_percent_of_the_mean_size": 9.0, "mean_absolute_difference_in_changes_between_members_as_percent_of_their_mean_size": 7.7}, "r²SCAN-D4 against ωB97M-V": {"on_each_member's_sign": {"agree": 4, "disagree": 0}, "on_each_pair's_order": {"agree": 5, "disagree": 0, "too_close_to_tell": 1}, "mean_difference": -11.0, "mean_absolute_difference_as_percent_of_the_mean_size": 22.3, "mean_absolute_difference_in_changes_between_members_as_percent_of_their_mean_size": 15.5}, "LC-ωPBE-D3(BJ) against ωB97M-V": {"on_each_member's_sign": {"agree": 4, "disagree": 0}, "on_each_pair's_order": {"agree": 5, "disagree": 0, "too_close_to_tell": 1}, "mean_difference": -3.68, "mean_absolute_difference_as_percent_of_the_mean_size": 7.4, "mean_absolute_difference_in_changes_between_members_as_percent_of_their_mean_size": 12.7}, "ωB97M-V in C-PCM against ωB97M-V": {"on_each_member's_sign": {"agree": 4, "disagree": 0}, "on_each_pair's_order": {"agree": 5, "disagree": 0, "too_close_to_tell": 1}, "mean_difference": -1.3, "mean_absolute_difference_as_percent_of_the_mean_size": 5.9, "mean_absolute_difference_in_changes_between_members_as_percent_of_their_mean_size": 15.7}}}]}